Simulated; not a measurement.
{"formula": "Rb5AuPoO2", "space_group": "P4/mmm", "property": "effective masses", "method": {"name": "r²SCAN+rVV10 without spin–orbit coupling or phonons, as the bare bands' conductivity masses, averaged over each edge's carriers at 300 K", "program": "The DFT code and BoltzTraP2 26.3.1"}, "notes": ["A carrier's mass is the harmonic mean over directions.", "The distance to the next band is the least at one k-point, among the states within 0.1 eV of the edge.", "Spin–orbit coupling on its heavy atoms can change the masses markedly.", "The remaining notes are on the crystal's structure and ground state.", "Nearly all the compounds of Po from which the hull is built are copies of like elements' compounds, so a missing competing phase is likelier than usual.", "In our tests on compounds of Rh, Ir, Pd, Pt or Au with oxygen or a halogen, the gap in r²SCAN+rVV10 was typically 30 to 50% narrower than HSE06's, which may itself be too wide.", "With spin–orbit coupling a gap in r²SCAN+rVV10 is usually too narrow, so it needn't be nearer the real one than the gap without."], "caution": "Some of these results are doubtful; see the notes after them.", "structure": {"cell": {"a": 5.653, "c": 9.487}, "sites": [["Rb", "1a", 0, 0, 0], ["Rb", "4i", 0, 0.5, 0.2688], ["Au", "1b", 0, 0, 0.5], ["Po", "1c", 0.5, 0.5, 0], ["O", "2g", 0, 0, 0.289]], "relaxed_in": "r²SCAN+rVV10", "starting_structure": "a guess, made by putting other elements into another crystal's structure, with its cell estimated from like compounds, by learned potentials and a fit to DFT's volumes"}, "values": {"electron_mass_mₑ": 0.99, "electron_masses_by_direction_mₑ": {"in the ab plane": 0.91, "along c": 1.2}, "electron_density_of_states_mass_mₑ": 1.5, "effective_density_of_conduction_states_at_300_K_per_cm3": 4.8e+19, "conduction_bottom_at": "X", "distance_to_the_next_conduction_band_eV": 2.04, "hole_mass_mₑ": 3.1, "hole_masses_by_direction_mₑ": {"in the ab plane": 2.3, "along c": 8.2}, "hole_density_of_states_mass_mₑ": 6.5, "effective_density_of_valence_states_at_300_K_per_cm3": 4.1e+20, "valence_top_at": "Z", "distance_to_the_next_valence_band_eV": 0.0}, "ground_state": {"method": "r²SCAN+rVV10", "program": "dft", "energy_above_hull_meV_per_atom": 0, "magnetic_order": "none"}, "notes_on_the_results": {"notes": ["Two bands meet at the valence top, to within 5 meV."], "on_the_method": {"known_error": "We have no test on bands as narrow as its holes', whose masses depend strongly on the functional, and whose real carriers often hop as small polarons."}}, "run_times": {"this_property": ["r²SCAN+rVV10 single point with band energies (9 atoms, 36 k-points, bands at 30 k-points): 41 s on 4 vCPUs (Intel Xeon).", "r²SCAN+rVV10 single point with band energies, 4 runs (9 atoms, 36 k-points): from 9 s (bands at 153 k-points) to 59 s (bands at 320 k-points) on 16 vCPUs, summing to 1.9 min.", "BoltzTraP2, band interpolation and Boltzmann transport (9 atoms, 3 bands, 388 irreducible k-points): 3 s on 4 vCPUs (Intel Xeon).", "Together these used 34 vCPU-minutes."]}}